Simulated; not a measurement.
{"formula": "K3MoO4F", "space_group": "Pnma", "property": "Bader charges", "method": {"name": "r²SCAN, with Bader's analysis of the density", "program": "our DFT code", "known_error": "In our tests on over 100 crystals, our DFT code's and VASP's mean charges of an element differed by 0.01 e in the median, and by about 0.3 e at most, in perchlorates, where our DFT code's match a calculation with all the electrons."}, "notes": ["A Bader charge is not an oxidation state: in a salt it's usually smaller, and in an alloy it also counts how the atoms share the space.", "Our own script averages the atoms' charges, and gives any maximum of the density on a bond between two like atoms of a non-metal or metalloid to those atoms.", "The remaining notes are on the crystal's structure and ground state.", "In a wide-gap oxide of Ti, V, Nb, Ta, Mo or W, the gap in r²SCAN is typically 0 to 15% below the measured edge of absorption, by our tests."], "structure": {"cell": {"a": 6.08, "b": 8.205, "c": 14.184}, "sites": [["K", "4c", 0.2351, 0.25, 0.1], ["K", "8d", 0.2361, 0.5252, 0.8249], ["Mo", "4c", 0.1994, 0.25, 0.5837], ["O", "4c", 0.2957, 0.25, 0.4659], ["O", "4c", 0.4077, 0.25, 0.9173], ["O", "8d", 0.2071, 0.5733, 0.1431], ["F", "4c", 0.0032, 0.25, 0.2583]], "relaxed_in": "r²SCAN", "starting_structure": "a guess, made by putting other elements into another crystal's structure, and relaxing or resizing it with learned potentials"}, "values": {"mean_charges_e": {"K": 0.88, "Mo": 2.67, "O": -1.11, "F": -0.86}, "mean_basin_volumes_Å3": {"K": 20.1, "Mo": 11.9, "O": 21.0, "F": 15.8}}, "ground_state": {"method": "r²SCAN", "program": "our DFT code", "energy_above_hull_meV_per_atom": 0, "magnetic_order": "none"}, "notes_on_the_results": {"notes": ["The basins leave out 3% of the cell, where the density is under 0.001 electrons per bohr³."]}, "run_times": {"this_property": ["Our DFT code, r²SCAN single point with Bader charges (36 atoms, 60 k-points): 30 s on 16 vCPUs (Intel Xeon)."]}}